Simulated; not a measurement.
{"property": "local vibrational modes of a defect", "host": "zinc-blende ZnSe", "formula": "ZnSe", "defect": "Li on a site of Zn", "symbol": "Li_Zn", "charge": "-1", "space_group_of_the_host": "F-43m", "series": ["Local modes of an atom on a site of Zn in zinc-blende ZnSe", "Local modes of Li_Zn in zinc-blende ZnSe, by charge", "Local modes of Li_Zn(-1) across hosts"], "method": "Every value is calculated by DFT, and not measured, in the plane-wave PAW program VASP 6.6.1, and is in the meta-GGA r²SCAN unless it's under another method's name. The cell has 64 sites, on the lattice of r²SCAN in our DFT code, with a shifted 2×2×2 k-mesh, a cutoff of 500 eV and the PAW files Li_sv_GW, Se_GW and Zn_GW. Its charge has a uniform background, and its forces no correction for that. Each run began with a rough one in PBEsol, from neutral atoms, whose mismatch in charge can set off a BRMIX warning there. The form and spin that it starts from were the lowest at this charge in HSE06, in a search of many sites, shapes and spins in our DFT code, on an earlier build, in which this charge is stable for some Fermi levels. That leaves out states whose carrier spreads into the host's bands. Such a search misses a lower form in about 4% of cases. r²SCAN relaxed that start, and moved the light atom (Li#1) by ±0.02 Å along three axes. The other force constants began as the perfect supercell's in r²SCAN, with guessed springs for new bonds. Those that a local mode needs were then calculated, by further moves along it, until at least 95% of it lay along calculated moves. That analysis is by our own code. To compare methods, r²SCAN, the screened hybrid HSE06 and the GGAs PBEsol and RPBE were each set to relax the defect in a cell of 64 sites with one k-point, and to move it there along the highest of those modes, up to three (only the highest of a degenerate set), allowing for a small change in their shape. All keep that one lattice. Each method's own would change its values. There is no dispersion term, spin–orbit coupling, temperature or zero-point expansion of the lattice.", "lab_check": "For modes of heavier atoms, r²SCAN passed a check against 45 measured lines in semiconductors, with none in an oxide. It found no mode for one. Its harmonic values of the rest were 2.0% off on average and 9% at worst, and its changes between defects in one host were 8% off, with the right sign in 269 of the 270 that were over 3%. HSE06 was about 2% off, and PBEsol and RPBE 3 to 4% too low. Over both H and heavier atoms, 45 isotope shifts were 4.6% off. Most of the measured lines were read in abstracts, reviews and tables, and no mode in a gap of the host's bands was among them.", "known_error": "No larger cell was tried in this host. In silicon, a cell of this size with this k-mesh mostly gave wavenumbers up to 3% lower than one of 216 sites, and another structure for H beside Pt or Ag. Harder PAW files at 950 eV changed 115 defects' modes by 0.5% on average and 7% at most. Moving every atom changed three defects' by at most 0.2%. A mode near a band's edge can count as local in one cell and not in another, and one can be missed if it's weakly localised, above all in a gap, or if it lies mostly on a displaced neighbour. Under 1,000 cm⁻¹ HSE06's values, which come from its forces, are now and then rough. ", "definitions": "A local mode here lies outside the perfect crystal's phonon bands (over 1% above their top, or in a gap and 2.5% clear of them), and has at least 30% of its kinetic energy on the light atoms and their neighbours. The defect's other atoms may have modes of their own, which are given apart, and only where they were calculated and lie over 2% above the bands. The point group is that of the atoms within about 3 Å of the defect, to 0.05 Å. Modes that it makes degenerate are given as one, at their mean, since the cell's shape and its k-points can split them, and can lower the point group too. Wavenumbers are harmonic unless they're called anharmonic, and are for each element's commonest isotope. Whether a mode shows in infrared absorption or Raman scattering isn't calculated. A light atom's force constants and own wavenumbers are with every other atom held, along its three principal axes, and aren't lines of a spectrum. Its quartiles are those of the wavenumbers among which its kinetic energy along that axis is shared once all atoms move. Inside the host's bands these are rough, since they rest mostly on the perfect crystal's force constants, and are no sharp lines. A small v is a vacancy.", "structure_in_r²SCAN": {"shape": "One Li lies on a 4-fold site of Zn, with 4 Se at 2.47 to 2.48 Å.", "point_group": "Td", "atoms_Å": {"Li#1": "0.000 0.000 0.000", "Se#2": "1.428 -1.428 -1.427", "Se#3": "-1.432 -1.424 1.432", "Se#4": "1.424 1.431 1.433", "Se#5": "-1.433 1.432 -1.423"}, "largest_force_left_eV/Å": 0.006}, "electrons_in_r²SCAN": {"net_spin_μB": 0, "least_gap_within_one_spin_at_the_k_point_eV": 2.94, "energies_of_other_net_spins_above_it_unrelaxed_with_64_sites_and_one_k_point_eV": {"2 μB": 2.84}}, "top_of_the_host's_phonon_bands_in_r²SCAN": "248 cm⁻¹, from the force constants of a perfect cell of 216 sites. Those lack the long-range field of the longest longitudinal optical waves, which may lie higher, or in a gap. Without that field a gap among the optical bands can also close, and a mode in it then isn't listed.", "local_modes": [{"r²SCAN_wavenumber_cm⁻¹": 382, "degeneracy": 3, "split_in_this_cell_into_cm⁻¹": [386, 381, 380], "lies": "54% above the host's phonon bands", "shares_of_its_kinetic_energy": {"Li#1": 0.94}, "isotopes_in_r²SCAN": [{"change": "⁶Li in place of ⁷Li at Li#1", "wavenumber_cm⁻¹": 411, "shift_cm⁻¹": 28.8}], "by_method_with_64_sites_and_one_k_point_cm⁻¹": {"r²SCAN": 400, "HSE06": 396, "PBEsol": 364, "RPBE": 406}, "methods'_range_as_%_of_their_mean": 11.0}], "light_atoms_in_r²SCAN": [{"atom": "Li#1", "neighbours_Å": {"Se#2": 2.473, "Se#5": 2.476, "Se#4": 2.476, "Se#3": 2.476}, "principal_axes": [{"axis": "-0.60 0.60 0.53", "force_constant_eV/Å²": 3.63, "own_wavenumber_cm⁻¹": 375, "quartiles_cm⁻¹": [390, 390, 390]}, {"axis": "0.29 -0.45 0.84", "force_constant_eV/Å²": 3.53, "own_wavenumber_cm⁻¹": 370, "quartiles_cm⁻¹": [380, 380, 380]}, {"axis": "0.74 0.66 0.10", "force_constant_eV/Å²": 3.51, "own_wavenumber_cm⁻¹": 369, "quartiles_cm⁻¹": [380, 380, 380]}]}], "bonds_by_method_with_64_sites_and_one_k_point_Å": {"mean from Li#1 to Se#2, Se#5, Se#4 and Se#3": {"r²SCAN": 2.473, "HSE06": 2.456, "PBEsol": 2.474, "RPBE": 2.43}}, "host_crystal": {"primitive_cell_Å": ["2.8333 -2.8333 0.0000", "-2.8333 0.0000 -2.8333", "2.8333 2.8333 0.0000"], "supercell_matrices": {"64 sites": [[-2, 0, 2], [-2, 0, -2], [-2, -4, -2]]}}, "run_times": ["r²SCAN relaxation, force constants and local modes, in VASP, in the small cell, on a 2×2×2 k-mesh (64 atoms): 2,654 s on 32 vCPUs (AMD EPYC).", "r²SCAN relaxation and displacements, in VASP, in the small cell (64 atoms): 755 s on 16 vCPUs (AMD EPYC).", "HSE06 relaxation and displacements, in VASP, in the small cell (64 atoms): 3,571 s on 32 vCPUs (AMD EPYC).", "PBEsol relaxation and displacements, in VASP, in the small cell (64 atoms): 343 s on 16 vCPUs (AMD EPYC).", "RPBE relaxation and displacements, in VASP, in the small cell (64 atoms): 380 s on 16 vCPUs (Intel Xeon).", "r²SCAN single point at another spin, in VASP, in the small cell (64 atoms): 184 s on 32 vCPUs (AMD EPYC)."]}